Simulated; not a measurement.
{"formula": "SrPd4In6", "space_group": "P-6m2", "property": "orbital make-up of the electronic states", "method": {"name": "r²SCAN, with Löwdin's projections of the states", "program": "our DFT code", "known_error": "In our tests on 61 crystals, our DFT code and VASP agreed within 0.05 eV on a centre and 1 point on a share nine times in ten, but another choice of orbitals often changes a share by 10 to 60% of itself, and typically moves a centre by 0.1 eV, or by 0.3 for an early metal's d and 0.7 for a metal's p."}, "notes": ["Our DFT code projects the states on free atoms' orbitals, made orthogonal by Löwdin's method, and our own script averages over energy, so counts and shares are approximate.", "A shell's centre is the mean energy of the middle 80% of its filled states, over all its element's atoms, and its marks are the means around their 10% and 90% points. Its count includes its share of the bonds, so a formally empty shell has one too.", "Energies are from the Fermi level, and states are counted down to −12 eV, or −17 for In 5s and In 5p. A shell may have gaps between its marks, so its centre is a mean and needn't be a level. Weight in a distant band can pull a mark far out, and the centre too.", "Densities of states are of both spins, and are converged to about 5%, except beside narrow peaks and in dips. Those at the Fermi level are averaged over about 0.1 eV, so beside a steep edge they take in its tail.", "The rest of the states lies in shells that aren't named, such as most elements' outer s, or in no orbital, as between the atoms. Most metals' empty p shells aren't projected on, so their neighbours' counts and shares take in part of that weight.", "The empty d shell of Sr is projected on for the shares, and not for the counts.", "The d shell of Sr is wide enough to take in part of the neighbours' states, so its weight at the Fermi level can be too high.", "These states are calculated without spin–orbit coupling, which would split In 5p."], "structure": {"cell": {"a": 7.839, "c": 4.379}, "sites": [["Sr", "1a", 0, 0, 0], ["Pd", "1c", "1/3", "2/3", 0], ["Pd", "3k", 0.7917, 0.2083, 0.5], ["In", "3j", 0.5342, 0.4658, 0], ["In", "3k", 0.1966, 0.8034, 0.5]], "relaxed_in": "r²SCAN", "starting_structure": "a guess, made by putting other elements into a known structure and scaling its cell"}, "values": {"filled_shells": {"Pd 4d": {"electrons_per_atom": 9.4, "centre_eV": -3.15, "lower_mark_eV": -4.5, "upper_mark_eV": -2.0}, "In 5s": {"electrons_per_atom": 1.1, "centre_eV": -5.58, "lower_mark_eV": -8.5, "upper_mark_eV": -1.2}, "In 5p": {"electrons_per_atom": 2.1, "centre_eV": -3.2, "lower_mark_eV": -7.1, "upper_mark_eV": -0.5}}, "states_at_the_fermi_level_per_eV_per_atom": 0.33, "mean_states_per_eV_per_atom_in_ranges_from_the_fermi_level": {"−1.5 to 0 eV": 0.42, "−0.3 to 0 eV": 0.34, "0 to 0.3 eV": 0.34, "0 to 1.5 eV": 0.31}, "shares_at_the_fermi_level_percent": {"In 5p": 48, "Pd 4d": 23, "In 5s": 13, "Sr 4d": 10, "the rest": 6}, "states_at_the_fermi_level_per_eV_per_atom_of_its_element": {"Sr 4d": 0.35, "Pd 4d": 0.21, "In 5s": 0.078, "In 5p": 0.29}}, "ground_state": {"method": "r²SCAN", "program": "our DFT code", "energy_above_hull_meV_per_atom": 14, "magnetic_order": "none"}, "notes_on_the_results": {"notes": ["Within 1.5 eV of the Fermi level the density of states, per eV and atom and averaged over about 0.1 eV, is highest (0.52) at −1.45 eV. Within 1.5 eV of the Fermi level it is lowest (0.25) at +0.85 eV."]}, "run_times": {"this_property": ["Our DFT code, r²SCAN single point with density of states, 2 runs (11 atoms, 288 k-points, 1,500-point k-mesh for the density of states): 49 to 57 s each on 16 vCPUs (Intel Xeon).", "Of these, the runs added for the analysis of the shells (methods run: r²SCAN) used 13 vCPU-minutes.", "Of these, the runs added for the analysis of the Fermi level (methods run: r²SCAN) used 15 vCPU-minutes.", "A calculation may also rest on runs that weren't added for it."]}}